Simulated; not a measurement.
{"property": "how strain changes a point defect's energies", "host": "monoclinic ZrO2", "formula": "ZrO2", "defect": "C on a site of O paired with Ca on a site of Zr", "symbol": "C_O–Ca_Zr", "method": "Plane-wave PAW DFT, in a supercell of 144 sites with one k-point away from Γ, Gaussian smearing of 0.01 eV and no symmetry, at 0 K and without vibrations, dispersion or spin–orbit coupling. Each charge starts from its own lowest site, structure and spin, which a search of many sites, rebonded shapes and random moves had found in r²SCAN and HSE06, without strain and with an older build. HSE06 relaxed the atoms to 0.005 eV/Å without strain, and to 0.01 at each strain of the series. DD-r²SCAN and r²SCAN each moved the atoms again, without strain. Each method has its own lattice and elastic constants, and its cutoff's middle is 510 eV in HSE06, 570 eV in DD-r²SCAN and 570 eV in r²SCAN. DD-r²SCAN is a dielectric-dependent global hybrid on r²SCAN, whose 20.6% of exact exchange is the inverse of r²SCAN's optical permittivity. Each relaxed cell was searched for lower electronic states. A strained one starts from the unstrained structure and magnetic order, so another form may come lower under strain. Dipoles come from the stress less the perfect supercell's, averaged over the defect's own symmetry. Charged formation energies have Kumagai and Oba's correction, with r²SCAN's static permittivity and its slope in the strain. Their dipoles take the band edge's own slope, in place of the program's estimated offset.", "known_error": "Against measurements, and as a share of their mean size, HSE06 missed the volumes of 12 dopants in Si, Ge, GaAs and diamond by 20% on average, the pressure shifts of 16 levels in Si, Ge, GaAs and InP by 19%, and the traceless dipoles of 6 defects in Si and diamond by 26%, with every clear sign right. Most of those levels' shifts are largely the band's own. No other host was checked, and so no oxide or nitride.", "definitions": "Strain and stress are positive in tension. The conventional cell's a lies along x and its b in the plane of x and y, and tensors are listed as xx, yy, zz, yz, xz and xy. The elastic dipole is minus the formation energy's slope in the strain, with the atoms' chemical potentials fixed. The relaxation volume is that energy's slope in the pressure, where 1 Å³ is 6.24 meV/GPa. It's the crystal's change of volume at a fixed number of sites. An atom's listed neighbours are only its nearest, and may leave out bonds that are over about a tenth longer. A charged defect's values depend on where its electrons go, and have the Fermi level tied to the valence band's top unless they name the conduction band. Where a strain splits either edge, dipoles and slopes take its mean, while the series takes the highest valence state and the lowest conduction one. Under biaxial strain the crystal is a film on the named plane with a free face, and under uniaxial stress a bar along the named direction with free sides, both by linear elasticity. The values hold only for the printed form and its copies under the host's symmetry. Any form on an unlike site or along an unlike bond wasn't strained, though it can lie close in energy and have slopes of the other sign.", "notes": ["By the search it can also take the charge -4, -2, -1, +1 and +2, at which it wasn't strained."], "host_crystal": {"space_group": "P2_1/c", "a_b_c_Å": {"HSE06": [5.15, 5.197, 5.323], "DD-r²SCAN": [5.135, 5.199, 5.305], "r²SCAN": [5.153, 5.225, 5.33]}, "β_in_HSE06_degrees": 99.6, "volume_per_atom_Å3": {"HSE06": 11.71, "DD-r²SCAN": 11.65, "r²SCAN": 11.8}, "bulk_modulus_GPa": {"HSE06": 203, "DD-r²SCAN": 185, "r²SCAN": 176}, "elastic_constants_in_HSE06_GPa": {"C11": 344, "C12": 177, "C13": 107, "C15": 45, "C22": 393, "C23": 170, "C25": -6, "C33": 293, "C35": 1, "C44": 87, "C46": -10, "C55": 92, "C66": 130}, "band_gap_eV": {"HSE06": 5.3, "DD-r²SCAN": 6.02, "r²SCAN": 4.15}, "gap_under_pressure_meV_per_GPa": {"HSE06": -3.6, "DD-r²SCAN": 1.9, "r²SCAN": 0.8}, "dipole_to_add_per_unit_charge_for_the_conduction_band_in_HSE06_eV": [0.1, 3.7, -3.5, 0.0, -2.1, 0.0]}, "states": [{"charge": 4, "net_spin_μB": 0, "structure_in_HSE06": {"point_group_within_0.1_Å": "1", "in_words": "One C lies between the sites, with 3 O at 1.26 to 1.28 Å. One Ca has 6 O at 2.19 to 2.37 Å, and lies 0.17 Å from a site of Zr, which in the perfect crystal has 7 neighbours at a mean 2.15 Å. A site of O, which in the perfect crystal has 3 neighbours at a mean 2.08 Å, is empty, with 1 Ca at 2.20 Å and 2 Zr at 2.32 to 2.38 Å from its middle. The host's other largest moves are O by 0.93 Å, O by 0.75 Å, Zr by 0.44 Å and Zr by 0.41 Å.", "nearest_atoms_Å": ["C 0.48 -1.30 1.22", "Ca -0.85 1.51 -0.28", "O 0.15 -0.09 1.14", "O 0.49 -1.87 2.37", "O 0.74 -2.02 0.20", "O -1.55 2.92 -1.79", "O 1.12 2.37 0.09", "O -2.00 2.99 0.97", "O -1.76 0.20 -1.94", "Zr -0.42 -0.91 -3.03", "O -2.48 0.23 0.87", "Zr 2.52 -1.23 -0.82", "Zr -1.64 -0.79 2.47"]}, "Bader_charges_and_volumes_in_HSE06": "C +2.39 e and 2.4 Å³; Ca +1.61 e and 11.5 Å³; the perfect host's O -1.36 e and 12.7 Å³; the perfect host's Zr +2.73 e and 9.8 Å³", "elastic_dipole_eV": {"HSE06": [20.5, 20.6, 24.4, -1.2, 3.2, -2.5], "DD-r²SCAN": [18.5, 20.9, 19.9, -1.4, 3.5, -2.8], "r²SCAN": [18.5, 20.5, 19.3, -1.3, 3.2, -2.6]}, "relaxation_volume_Å3": {"HSE06": 17.2, "DD-r²SCAN": 15.8, "r²SCAN": 16.5}, "relaxation_volume_with_the_Fermi_level_at_the_conduction_band_Å3": {"HSE06": 14.9, "DD-r²SCAN": 17.1, "r²SCAN": 17.0}, "slopes_of_the_formation_energy": {"meV_per_%_of_biaxial_strain": {"(0 0 1)": {"HSE06": -167, "DD-r²SCAN": -180, "r²SCAN": -183}}, "meV_per_%_of_strain_under_uniaxial_stress": {"[1 0 0]": {"HSE06": -74, "DD-r²SCAN": -68, "r²SCAN": -70}}}}], "agreement_of_the_methods": "Each of the defect's volumes and slopes has 3 methods. Of the 4 that aren't close to zero, they agree on every sign, and their range is a median 9% of the largest size.", "series_in_HSE06": {"hydrostatic_pressure": {"volume_change_%": [-1.5, 0.0, 1.5], "pressure_GPa": [2.91, 0.0, -3.05], "band_gap_eV": [5.294, 5.296, 5.311], "charge_+4": {"change_in_formation_energy_meV": [298, 0, -359], "the_same_at_the_conduction_band_meV": [290, 0, -300], "mean_distance_from_C_to_its_3_nearest_O_Å": [1.27, 1.271, 1.272], "mean_distance_from_Ca_to_its_6_nearest_O_Å": [2.264, 2.278, 2.293]}}, "biaxial_strain_on_(0 0 1)": {"strain_%": [-2.0, -1.0, 0.0, 1.0, 2.0], "stress_GPa": [-8.19, -4.09, 0.0, 3.97, 7.74], "volume_change_per_unit_strain": 1.05, "band_gap_eV": [5.553, 5.396, 5.296, 5.226, 5.17], "rise_of_the_valence_top_beyond_its_mean_slope_meV": [-42, -12, 0, -10, -36], "charge_+4": {"change_in_formation_energy_meV": [108, 104, 0, -209, -502], "the_same_at_the_conduction_band_meV": [1135, 504, 0, -489, -1006], "mean_distance_from_C_to_its_3_nearest_O_Å": [1.27, 1.27, 1.271, 1.271, 1.272], "mean_distance_from_Ca_to_its_6_nearest_O_Å": [2.259, 2.267, 2.278, 2.29, 2.302]}}, "uniaxial_stress_along_[1 0 0]": {"strain_%": [-1.0, 0.0, 1.0], "stress_GPa": [-2.3, 0.0, 2.43], "volume_change_per_unit_strain": 0.47, "band_gap_eV": [5.296, 5.296, 5.285], "charge_+4": {"change_in_formation_energy_meV": [71, 0, -92], "the_same_at_the_conduction_band_meV": [71, 0, -136], "mean_distance_from_C_to_its_3_nearest_O_Å": [1.271, 1.271, 1.271], "mean_distance_from_Ca_to_its_6_nearest_O_Å": [2.274, 2.278, 2.282]}}}, "run_times": ["HSE06 relaxation and search for lower states of the perfect supercell, in the DFT code (144 atoms): 37 s on one H200.", "HSE06 relaxation and search for lower states, in the DFT code (144 atoms): 35 s on one H100.", "HSE06 relaxations and searches for lower states under strain of the perfect supercell, in the DFT code, 2 runs (144 atoms): 54 to 107 s each on one H100.", "HSE06 relaxations and searches for lower states under strain of the perfect supercell, in the DFT code (144 atoms): 51 s on one H200.", "HSE06 relaxations and searches for lower states under strain, in the DFT code (144 atoms): 319 s on one H100.", "DD-r²SCAN relaxation and search for lower states of the perfect supercell, in the DFT code (144 atoms): 49 s on one H200.", "DD-r²SCAN relaxation and search for lower states, in the DFT code (144 atoms): 49 s on one H100.", "r²SCAN relaxation and search for lower states of the perfect supercell, in the DFT code (144 atoms): 147 s on 8 vCPUs (AMD EPYC).", "r²SCAN relaxation and search for lower states, in the DFT code (144 atoms): 392 s on 8 vCPUs (AMD EPYC 9755)."]}